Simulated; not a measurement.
{"film": "amorphous In–Ga–Zn oxide (In:Ga:Zn = 3:1:1)", "defect": "two H in an oxygen vacancy", "series": "Pairs of H in oxygen vacancies in amorphous In–Ga–Zn oxide (In:Ga:Zn = 3:1:1), from site to site", "method": "Plane-wave PAW DFT in our DFT code, at the one k-point (¼, ¼, ¼) and at the film's own fixed lattice. r²SCAN found the structures, with the middle of a smooth cutoff at 330 eV in the searches and then at 540 eV. HSE06, DD-PBE0 and HISS are single points at those structures, at 510 eV. DD-PBE0 has 1/ε∞ = 0.26 of exact exchange, by the film's calculated ε∞, and HISS is a double range-separated hybrid. An even number of electrons was relaxed without spin, and then tested for a lower magnetic state in r²SCAN, but in the hybrids only at saddles with a narrow gap. \"HSE06, relaxed\" is no single point, but has each structure converged again in HSE06. At each charge DFT relaxed starting structures about the site, and for a full shell that stayed there a learned potential proposed more. The lowest form at the site was taken, which needn't be the lowest in the cell. Where hops were searched, it then settled, step by step, into any lower minimum that it reaches with its electrons kept, either over less than 0.2 eV or, if that minimum is no hop away, by a way no higher than its lowest hop. Values are for the settled form unless they say otherwise. At charge 0 only forms with both H on metals were searched, and others may lie lower. At +2, which was searched less widely, the pair is H₂, or one H on metal with a hydroxyl near it. A hop moves an O or H by over 1.5 Å to another site, or changes what an H is bonded to. It keeps any trapped electrons at every minimum and saddle on its way, and in r²SCAN has a barrier back of at least 0.15 eV. Its barrier is r²SCAN's highest saddle over the start, with no zero-point energy or correction for images. Where it has several, those within 0.1 eV of that one were tested too, and some lower ones, as where its prefactor is large. Its rate adds the waiting time over any of them that lengthens the wait by a quarter or more in some method. An untested one may still be the slowest. A rate is along that one way, and counts no time in any minimum but the start. A hop's end may fall further. A single hop may be undone, so these aren't the activation energies of diffusion. Climbing-image nudged elastic bands (NEBs) ran towards the likeliest neighbouring minima. A saddle was sought at each hump, and any that converged was relaxed down both sides, until saddles, or NEBs with no hump, joined the two ends, or a few rounds had run. The lowest hops found are given, with each sort of end in turn. Rates are from harmonic transition-state theory with quantum modes and no thermal expansion, times Skodje and Truhlar's tunnelling factor for a parabolic barrier. A prefactor is one saddle's rate divided by exp(−barrier/kT), so it includes the zero-point energy, which the barrier leaves out. Every method's rate has r²SCAN's prefactor, in which any other mode within 15 cm⁻¹ of zero counts as 15. The modes are the whole cell's, at the lower cutoff. Structures and charges are r²SCAN's. In, Ga and Zn count as bonded to O within 2.65, 2.35 and 2.5 Å, and to H within 2.45, 2.2 and 2.25. A bond to O is broken or made if it passes that by 0.15 Å on both sides. Coordinates are in Å from the O, the vacant site, the H or the middle of two H.", "film's_making": "The film is modelled by 8 cubic, periodic and stoichiometric cells of 168 atoms, with no surface and no hydrogen of their own. A learned potential cooled each from a melt, at 10 K/ps from 1,900 to 700 K, at no pressure. r²SCAN relaxed the cells to zero pressure, though a cube keeps a shear stress of about 1 GPa, and aged them: it put a vacancy (neutral, and +2) or a proton at each O, or a hydride beside each metal atom, relaxed, undid that and relaxed again, and kept any form that was over 0.04 eV lower with no O–O or metal–metal bond. A wider search can still find lower ones. A sputtered or ALD film isn't made so, and its structure may differ.", "known_errors": "At 34 sites r²SCAN's search was repeated with twice the effort and another seed. Of their 50 lowest barriers, 37 stayed within 0.05 eV. The rest moved by a median of 24%, and three several-fold, mostly as the defect began in another form. At the full cutoff and with opposite finite differences, 12 hops' r²SCAN prefactors moved by 0.08 of a decade (root mean square; 20%), but the harmonic approximation itself wasn't tested. Converged again in cells eight times as large, in r²SCAN at the lower cutoff, 61 barriers moved by 0.10 eV (root mean square; 12% of their mean), and most where the defect rearranges the film widely. Nine more had saddles whose filled level lay over r²SCAN's conduction edge or within 0.3 eV of it, and at least four of those ionised. Even with their electrons kept at the defect, the nine fell by 25% on average (17% in HSE06 at those structures), and two by over 75%. At the same structures, 31 r²SCAN barriers differed in VASP by 0.05 eV (root mean square; 6%). Against the RPA at the same structures, 36 barriers of defects with H were on average 12% lower in r²SCAN, and 7 to 8% in HSE06 and DD-PBE0, while HISS's scattered by 12%. For 24 of bare vacancies, the root mean square difference was 5% in HSE06 and DD-PBE0, 10% in r²SCAN and 14% in HISS.", "lab_check": "We found no measured barrier or rate that is known to be this defect's, so these values are unchecked. Models of films' anneals and transistors' drift that were built on like calculations have missed their tests against measurements.", "cell": {"atoms": "In42 Ga14 Zn14 O98", "side_Å": 12.91, "film's_density_g/cm³": 6.27}, "site": "cell 2, site 159 (In2Zn2), an O that was chosen at random, apart from its cell's others", "charges": [{"charge": "0", "start": {"vacant_O_site_in_the_perfect_film": {"its_metals_(and_how_many_O_each_has)": "Zn at 2.00 Å (4 O), Zn at 2.06 Å (4 O), In at 2.12 Å (5 O), In at 2.21 Å (6 O)", "Bader_charge_e": -1.29, "electron's_potential_energy_over_the_mean_at_O_eV": -0.01}, "hydrogen_is": "two H on metals", "hydrogen": [{"nearest_O_Å": 2.766, "its_metals": "Zn at 1.69 Å (3 O), In at 1.93 Å (5 O)", "other_H_Å": 2.421, "Bader_charge_e": -0.49}, {"nearest_O_Å": 2.439, "its_metals": "Zn at 1.78 Å (4 O), In at 1.79 Å (4 O)", "other_H_Å": 2.421, "Bader_charge_e": -0.43}]}, "search": "31 relaxations at neighbouring places, 30 NEBs and 34 saddles", "ionising": "It can give electrons to the conduction band, as it becomes one H on metal and a hydroxyl. In r²SCAN the lowest such way found has its top 1.94 eV over the start. That is only an upper bound, and has no rate, since the band lies well over its true edge at this k-point.", "hops": [{"hop": "H moves among the metals", "saddles_on_the_way": 2, "at_the_highest": "a rearrangement on the way", "H_moves_Å": [0.75, 1.54], "film's_change": {"furthest_move": "O by 1.12 Å", "move_over_0.5_Å": "3 O, 1 Zn and 1 In", "bonds_broken": "1 In–O, 2 Ga–O and 1 Zn–O", "bonds_made": "3 In–O and 1 Zn–O"}, "saddle": {"its_unstable_mode_moves_most": "O", "hydrogen": [{"nearest_O_Å": 2.645, "its_metals": "Zn at 1.69 Å (3 O), In at 1.93 Å (5 O)", "other_H_Å": 2.172, "Bader_charge_e": -0.48}, {"nearest_O_Å": 2.543, "its_metals": "Zn at 1.66 Å (3 O), In at 1.79 Å (4 O)", "other_H_Å": 2.172, "Bader_charge_e": -0.44}], "moving_O's_metals": "In at 2.06 Å (5 O), In at 2.11 Å (6 O), In at 2.58 Å (7 O)", "atoms_within_3.5_Å_of_the_moving_O_xyz": "O 0.00 0.00 0.00; In 2.03 -0.09 -0.31; In 0.08 -0.19 2.10; H -2.49 0.51 0.02; In 0.08 -1.72 -1.91; Zn -0.70 2.52 -0.13; O 1.36 0.21 -2.37; O 2.14 -0.53 1.86; O -0.92 1.76 2.15; O -0.81 -2.96 -0.33; O -1.47 -0.46 -2.71; Zn -2.80 -0.37 -1.35; O -1.92 -0.95 2.30; O 0.20 2.73 -1.88; O 2.87 1.78 -0.20; In -2.86 0.98 1.71", "imaginary_wavenumber_cm⁻¹": 114}, "end": {"hydrogen_is": "two H on metals", "hydrogen": [{"nearest_O_Å": 2.474, "its_metals": "Zn at 1.56 Å (2 O), In at 2.13 Å (5 O)", "other_H_Å": 2.199, "Bader_charge_e": -0.45}, {"nearest_O_Å": 2.62, "its_metals": "Zn at 1.65 Å (3 O), In at 1.82 Å (4 O)", "other_H_Å": 2.199, "Bader_charge_e": -0.44}]}, "end_over_the_start_eV": {"r²SCAN": 0.33, "HSE06": 0.32, "DD-PBE0": 0.32, "HISS": 0.26, "HSE06, relaxed": 0.31}, "barrier_eV": {"r²SCAN": 0.48, "HSE06": 0.54, "DD-PBE0": 0.55, "HISS": 0.63, "HSE06, relaxed": 0.52}, "barrier's_range_across_methods": {"eV": 0.15, "percent_of_their_mean": 27}, "zero-point_change_eV": -0.04, "rates": {"100 °C": {"prefactor_THz": 97.0, "log10_of_the_rate_per_second": {"r²SCAN": 7.4, "HSE06": 6.6, "DD-PBE0": 6.5, "HISS": 5.4, "HSE06, relaxed": 6.9}, "range_in_decades": 2.0, "H's_rate_over_D's": 0.9}, "250 °C": {"prefactor_THz": 92.0, "log10_of_the_rate_per_second": {"r²SCAN": 9.3, "HSE06": 8.7, "DD-PBE0": 8.7, "HISS": 7.9, "HSE06, relaxed": 8.9}, "range_in_decades": 1.4, "H's_rate_over_D's": 1.0}, "400 °C": {"prefactor_THz": 91.0, "log10_of_the_rate_per_second": {"r²SCAN": 10.3, "HSE06": 9.9, "DD-PBE0": 9.8, "HISS": 9.2, "HSE06, relaxed": 10.0}, "range_in_decades": 1.1, "H's_rate_over_D's": 1.0}}}, {"hop": "from two H on metals to H₂", "saddles_on_the_way": 1, "H_moves_Å": [0.84, 2.47], "film's_change": {"furthest_move": "Zn by 0.62 Å", "move_over_0.5_Å": "1 Zn"}, "saddle": {"its_unstable_mode_moves_most": "H", "hydrogen": [{"nearest_O_Å": 2.684, "its_metals": "Zn at 1.87 Å (3 O), In at 2.09 Å (5 O)", "other_H_Å": 1.034, "Bader_charge_e": -0.34}, {"nearest_O_Å": 2.531, "its_metals": "In at 1.93 Å (4 O)", "other_H_Å": 1.034, "Bader_charge_e": -0.07}], "atoms_within_3.5_Å_of_the_moving_H_xyz": "H 0.00 0.00 0.00; H 0.49 0.62 -0.66; In -0.46 -0.45 1.82; Zn -0.09 -1.91 -1.54; Zn 2.28 0.91 -0.22; O -1.53 -0.62 -1.92; In -1.02 1.47 -1.84; O -2.23 1.50 -0.02; Zn -2.63 -0.57 -0.17; O 1.49 0.38 2.36; O 2.76 -0.92 0.09; O -1.20 1.30 2.84; O -0.60 -3.35 -0.45; O 0.90 -2.41 2.27", "imaginary_wavenumber_cm⁻¹": 667}, "end": {"hydrogen_is": "H₂", "hydrogen": [{"nearest_O_Å": 2.134, "its_metals": "Zn at 2.12 Å (3 O), In at 2.36 Å (5 O)", "other_H_Å": 0.763, "Bader_charge_e": 0.05}, {"nearest_O_Å": 2.746, "its_metals": "Zn at 2.25 Å (3 O), In at 2.36 Å (5 O)", "other_H_Å": 0.763, "Bader_charge_e": -0.1}], "trapped_electrons": {"of_the_highest_filled_level": "In with 4 O has 23% (and gains 0.79 e), Zn with 4 O has 8% (and gains 0.15 e), Zn with 3 O has 8% (and gains 0.14 e)", "closest_of_those_metals": "In–Zn at 2.84 Å, against 3.24 in the perfect film"}}, "end_over_the_start_eV": {"r²SCAN": 0.68, "HSE06": 0.71, "DD-PBE0": 0.74, "HISS": 0.98, "HSE06, relaxed": 0.7}, "barrier_eV": {"r²SCAN": 1.16, "HSE06": 1.22, "DD-PBE0": 1.25, "HISS": 1.43, "HSE06, relaxed": 1.22}, "barrier's_range_across_methods": {"eV": 0.27, "percent_of_their_mean": 21}, "zero-point_change_eV": -0.11, "rates": {"100 °C": {"prefactor_THz": 340.0, "log10_of_the_rate_per_second": {"HSE06": -2.0, "DD-PBE0": -2.4, "HISS": -4.8, "HSE06, relaxed": -1.9}, "range_in_decades": 2.8, "H's_rate_over_D's": 2.6}, "250 °C": {"prefactor_THz": 160.0, "log10_of_the_rate_per_second": {"HSE06": 2.4, "DD-PBE0": 2.1, "HISS": 0.4, "HSE06, relaxed": 2.4}, "range_in_decades": 2.0, "H's_rate_over_D's": 2.0}, "400 °C": {"prefactor_THz": 110.0, "log10_of_the_rate_per_second": {"HSE06": 4.9, "DD-PBE0": 4.6, "HISS": 3.3, "HSE06, relaxed": 4.9}, "range_in_decades": 1.6, "H's_rate_over_D's": 1.7}}, "notes": ["At the saddle, in r²SCAN, the highest filled level lies over the conduction edge or within 0.3 eV of it, so in a larger cell the band may take its electrons.", "At the end, in r²SCAN, the highest filled level lies over the conduction edge or within 0.3 eV of it, so in a larger cell the band may take its electrons."]}, {"hop": "from two H on metals to one H on metal and a hydroxyl", "saddles_on_the_way": 1, "H_moves_Å": [0.09, 2.82], "film's_change": {"furthest_move": "In by 0.60 Å", "move_over_0.5_Å": "1 In"}, "saddle": {"its_unstable_mode_moves_most": "H", "hydrogen": [{"nearest_O_Å": 2.781, "its_metals": "Zn at 1.76 Å (3 O), In at 2.11 Å (5 O), In at 2.30 Å (4 O)", "other_H_Å": 3.39, "Bader_charge_e": -0.52}, {"nearest_O_Å": 1.432, "next_O_Å": 2.54, "between_those_O_Å": 2.94, "nearest_O's_metals": "Ga at 1.84 Å (4 O), Ga at 1.94 Å (6 O), In at 2.64 Å (4 O)", "its_metals": "Zn at 1.76 Å (4 O), In at 1.87 Å (4 O)", "other_H_Å": 3.39, "Bader_charge_e": -0.08}], "atoms_within_3.5_Å_of_the_moving_H_xyz": "H 0.00 0.00 0.00; O -0.35 -0.51 1.29; Zn -0.57 0.28 -1.64; In 1.78 0.54 0.15; Ga -0.53 -2.15 0.48; O -1.41 -1.77 -1.14; O 0.89 2.11 1.32; O -0.21 2.42 -1.50; Ga -2.06 -0.44 2.21; O 2.88 -1.46 0.74; O -2.30 0.89 -2.26; O 1.35 -2.44 -1.92; H 2.43 1.49 -1.83; O 0.49 0.24 -3.38; In 0.25 1.43 3.18; O -1.80 1.47 2.61", "imaginary_wavenumber_cm⁻¹": 1087}, "end": {"hydrogen_is": "one H on metal and a hydroxyl", "hydrogen": [{"nearest_O_Å": 2.752, "its_metals": "Zn at 1.69 Å (3 O), In at 1.92 Å (5 O)", "other_H_Å": 4.031, "Bader_charge_e": -0.5}, {"nearest_O_Å": 0.976, "next_O_Å": 1.89, "between_those_O_Å": 2.65, "nearest_O's_metals": "In at 2.16 Å (5 O), In at 2.16 Å (5 O), In at 2.63 Å (4 O)", "other_H_Å": 4.031, "Bader_charge_e": 0.58}], "trapped_electrons": {"of_the_highest_filled_level": "In with 4 O has 26% (and gains 0.89 e), Zn with 4 O has 9% (and gains 0.17 e)", "closest_of_those_metals": "In–Zn at 2.81 Å, against 3.24 in the perfect film"}}, "end_over_the_start_eV": {"r²SCAN": -0.12, "HSE06": -0.25, "DD-PBE0": -0.23, "HISS": -0.08, "HSE06, relaxed": -0.25}, "barrier_eV": {"r²SCAN": 1.39, "HSE06": 1.49, "DD-PBE0": 1.52, "HISS": 1.76, "HSE06, relaxed": 1.48}, "barrier's_range_across_methods": {"eV": 0.37, "percent_of_their_mean": 25}, "zero-point_change_eV": -0.1, "rates": {"100 °C": {"prefactor_THz": 4200.0, "log10_of_the_rate_per_second": {"r²SCAN": -3.2, "HSE06": -4.5, "DD-PBE0": -4.9, "HISS": -8.2, "HSE06, relaxed": -4.4}, "range_in_decades": 5.1, "H's_rate_over_D's": 3.4}, "250 °C": {"prefactor_THz": 1500.0, "log10_of_the_rate_per_second": {"r²SCAN": 1.8, "HSE06": 0.8, "DD-PBE0": 0.6, "HISS": -1.8, "HSE06, relaxed": 0.9}, "range_in_decades": 3.6, "H's_rate_over_D's": 2.2}, "400 °C": {"prefactor_THz": 1000.0, "log10_of_the_rate_per_second": {"r²SCAN": 4.6, "HSE06": 3.9, "DD-PBE0": 3.6, "HISS": 1.8, "HSE06, relaxed": 3.9}, "range_in_decades": 2.8, "H's_rate_over_D's": 1.8}}, "notes": ["At the end, in r²SCAN, the highest filled level lies over the conduction edge or within 0.3 eV of it, so in a larger cell the band may take its electrons.", "Its prefactor is unusually large, as the modes are much softer at the saddle. The harmonic rate may be too high."]}]}], "note_on_the_runs": "A run of rough relaxations has up to four, with the time of all and the steps of the longest.", "run_times": ["rough r²SCAN relaxations of a search, in our DFT code, 8 runs (169 atoms): 323 to 629 s each on 8 vCPUs (AMD EPYC, Intel Xeon).", "rough r²SCAN bands, with their saddles and descents, in our DFT code, 30 runs (169 atoms): 129 to 2,925 s each on 8 vCPUs (AMD EPYC, Intel Xeon).", "r²SCAN saddle search and single point, in our DFT code, 4 runs (169 atoms): 294 to 633 s each on 8 vCPUs (AMD EPYC).", "single points in HSE06, DD-PBE0, HISS, with the search for lower states, in our DFT code, 6 runs (169 atoms): 46 to 141 s each on one H200.", "HSE06 saddle search and single point, in our DFT code, 3 runs (169 atoms): 30 to 36 s each on one H200.", "r²SCAN relaxation and single point, in our DFT code, 3 runs (169 atoms): 268 to 343 s each on 8 vCPUs (AMD EPYC).", "HSE06 relaxation and single point, in our DFT code, 3 runs (169 atoms): 23 to 29 s each on one H200.", "the whole cell's rough r²SCAN force constants, by finite differences, in our DFT code, 4 runs (169 atoms): 180 to 227 s each on one H200."]}